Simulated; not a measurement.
{"material": "Pm-3m BaZrO₃(100) on P-3m1 TiS₂(0001)", "family": "junctions of semiconductors and insulators", "design": {"substrate": "TiS2", "film": "BaZrO3", "fit": 1}, "method": "One abrupt interface between two stoichiometric slabs in vacuum, at 0 K, with the film strained to the substrate. Indices are on the axes of each space group's standard setting. Each crystal was relaxed beforehand in r²SCAN+rVV10 in VASP. The learned potential PET-MAD ranked its faces and endings, and with D3 chose the arrangement, and but for magnetic metals and some other magnets set the film's thinning and inner displacements and each slab's far face, which DFT holds as they are. r²SCAN+rVV10 in our DFT code (PAW, 480 eV, dipole correction) relaxed up to 6 Å on each side of the interface, and the same atoms of each slab alone, for up to three pairs of endings. The values are those of the pair with the highest work of separation less the cost of its two cuts, which is the potential's less what the bare slabs gain in DFT. Band edges are those of the unstrained bulk crystals in HSE06, plus any spin–orbit shift from r²SCAN in VASP, lined up by the atoms' potentials in each slab's middle, and followed to the interface along any field there.", "check_against_measurements": {"summary": "The valence offsets were compared with published measurements on 103 pairs, whatever face was measured, and the conduction offsets on 40, many of them derived from measured gaps. They were 0.91 and 0.93 eV off (root mean square). Half of the valence offsets were within 0.38 eV, but 19 missed by over 1 eV, and the worst by 3.9 eV. Sorted afterwards, those with a face that is said to be made neutral by a partly filled plane, or with a warning of a field, did no better than predicting no change, and those with a gap of over 6 eV were about 1.2 eV off. The work and the dipole are unchecked. About a fifth of the library was added after this comparison: most of its magnets, ordered alloys and semimetals, every crystal of over 24 atoms, and those with Pr, Nd or a noble gas.", "properties": {"valence offset": {"bar": "missed, with a mean error in a change of 0.92 eV, against a bar of 0.35 and 1.76 for predicting no change", "least_change_taken_as_resolved": "0.95 eV"}, "conduction offset": {"bar": "missed, with a mean error in a change of 0.70 eV, against a bar of 0.35 and 1.42 for predicting no change", "least_change_taken_as_resolved": "0.95 eV"}}}, "warnings": ["Nothing tests how far the two crystals would react in time, or whether this interface could be grown. Other faces, endings or oxygen contents can give very different values."], "caution": "Some of these results are doubtful; see the notes after them.", "substrate": {"formula": "TiS2", "space_group": "P-3m1", "lattice_lengths_A": [3.412, 3.412, 5.724], "face": "(0001)", "cells_in_the_ending": 1, "outer_planes_before_relaxing": "S, Ti at 1.4 Å, S at 2.8 Å", "on_the_relaxed_bare_face": "each element's outermost atom lies at a depth of 0.0 Å for S and 1.4 Å for Ti", "hse06_gap_eV": 0.61, "r2scan_rvv10_gap_without_spin_orbit_coupling_eV": 0.12, "spin_orbit_coupling_included": false, "bare_ionisation_energy_eV": 6.28, "bare_electron_affinity_eV": 5.67}, "film": {"formula": "BaZrO3", "space_group": "Pm-3m", "lattice_lengths_A": [4.195, 4.195, 4.195], "face": "(100)", "cells_in_the_ending": 1, "outer_planes_before_relaxing": "ZrO₂, BaO at 2.1 Å", "on_the_relaxed_bare_face": "each element's outermost atom lies at a depth of 0.0 Å for O, 0.0 Å for Zr and 2.0 Å for Ba", "note": "The lattice lengths are the unstrained crystal's, and the bare levels the strained film's.", "hse06_gap_eV": 4.68, "r2scan_rvv10_gap_without_spin_orbit_coupling_eV": 3.74, "spin_orbit_coupling_included": true, "bare_ionisation_energy_eV": 6.32, "bare_electron_affinity_eV": 1.64}, "fit": "3 cells of BaZrO₃(100) on 5 of TiS₂(0001), with [011] along [1-100], in 50.4 Å² and 135 atoms; the film is strained by −0.4% and −4.1% in the plane and +1.4% along its normal", "values": {"valence_offset_eV": -0.74, "conduction_offset_eV": 3.33, "work_of_separation_J_per_m2": 0.56, "shortest_distance_across_A": 2.86, "interface_dipole_eV": -0.7, "alignment": "straddling (type I), with the lower conduction edge in TiS₂ and the higher valence edge in TiS₂"}, "standard_errors": {"work_of_separation_J_per_m2": 0.01, "valence_offset_eV": 0.3, "conduction_offset_eV": 0.3, "interface_dipole_eV": 0.53, "shortest_distance_across_A": 0.26}, "definitions": {"valence_offset_eV": "The film's valence edge less the substrate's.", "conduction_offset_eV": "The film's conduction edge less the substrate's.", "work_of_separation_J_per_m2": "The energy to part the interface into two relaxed slabs, with the film still strained.", "shortest_distance_across_A": "The shortest distance between an atom of the substrate and one of the film.", "interface_dipole_eV": "How far joining raises the film's levels against the substrate's, from where a common vacuum level puts them.", "standard_errors": "Rough allowances for tied endings, a field in a slab, charge in r²SCAN's bands or a semimetal's gap on the k-mesh. They aren't statistical, and leave out the method's own error."}, "search": ["the learned potential PET-MAD, with D3's dispersion, relaxed 32 placings of 2 pairs of endings, and has a work of separation of 0.88 J/m² for this one", "TiS₂ ends, before relaxing and in one cell of its face, in S, Ti at 1.4 Å, S at 2.8 Å", "BaZrO₃ ends, before relaxing and in one cell of its face, in ZrO₂, BaO at 2.1 Å"], "other_endings": ["in the same DFT with BaZrO₃ ending in BaO, ZrO₂ at 2.1 Å, which ranks 0.02 J/m² behind: valence offset −0.14 eV, conduction offset +3.92 eV, dipole −1.76 eV and work of separation 0.53 J/m², with a bare ionisation energy of 4.67 eV for BaZrO₃ and Ba–S nearest across (its joined cell's furthest atom, of O, moved 0.13 Å; less sure, for a field in a slab)", "another pair of endings ties with the first, in this ranking or in the potential's alone, so its values could have come first"], "bonding": "shortest distance across 2.86 Å (Zr–S, the film's atom first); contacts within 1.17 times their covalent radii and 0.7 Å of both atoms' shortest: Zr–S 6.0 per nm² at 2.86–3.06 Å", "structure": {"cell_A": [[0.0, 5.91, 0.0], [-8.53, -2.955, 0.0], [0.0, 0.0, 56.0]], "symbols": "S Ti S S Ti S S Ti S S Ti S S Ti S S Ti S S Ti S S Ti S S Ti S S Ti S S Ti S S Ti S S Ti S S Ti S S Ti S S Ti S S Ti S S Ti S S Ti S S Ti S Ba O Zr O O Ba O Zr O O Ba O Zr O O Ba O Zr O O Ba O Zr O O Ba O Zr O O Ba O Zr O O Ba O Zr O O Ba O Zr O O Ba O Zr O O Ba O Zr O O Ba O Zr O O Ba O Zr O O Ba O Zr O O Ba O Zr O O", "substrate_atoms": 60, "positions_from_the_learned_potential_A": [[-5.12, 0.98, 7.08], [-6.83, -0.01, 8.49], [-6.83, 1.97, 9.89], [-5.12, 0.98, 12.8], [-6.82, 0.0, 14.21], [-6.82, 1.97, 15.61], [-5.12, 0.98, 18.52], [-6.82, 0.0, 19.93], [-6.82, 1.97, 21.34], [-5.12, 1.0, 24.28], [-6.87, 0.01, 25.64], [-6.87, 1.98, 27.08], [-1.71, 0.98, 7.08], [-3.42, -0.01, 8.49], [-3.41, 1.97, 9.89], [-1.71, 0.98, 12.8], [-3.41, 0.0, 14.21], [-3.41, 1.97, 15.61], [-1.71, 0.98, 18.52], [-3.41, 0.0, 19.93], [-3.41, 1.97, 21.34], [-1.72, 1.01, 24.21], [-3.37, 0.01, 25.64], [-3.37, 1.98, 27.08], [-3.41, 3.93, 7.08], [-5.12, 2.94, 8.49], [-5.12, -0.99, 9.89], [-3.41, 3.94, 12.8], [-5.12, 2.96, 14.21], [-5.12, -0.98, 15.61], [-3.41, 3.94, 18.52], [-5.12, 2.96, 19.93], [-5.12, -0.98, 21.34], [-3.44, 3.95, 24.26], [-5.12, 2.93, 25.7], [-5.12, -0.96, 27.08], [-6.83, -1.98, 7.08], [-0.0, 5.9, 8.49], [-0.0, 1.97, 9.89], [-6.82, -1.97, 12.8], [0.0, 0.0, 14.21], [-8.53, -0.98, 15.61], [-6.82, -1.97, 18.52], [0.0, 0.0, 19.93], [-8.53, -0.98, 21.34], [-6.8, -1.96, 24.25], [-0.02, 0.06, 25.59], [-0.02, 1.99, 27.05], [-0.0, 3.93, 7.08], [-1.71, 2.94, 8.49], [-1.71, 4.92, 9.89], [-0.0, 3.94, 12.8], [-1.71, 2.96, 14.21], [-1.71, 4.93, 15.61], [-0.0, 3.94, 18.52], [-1.71, 2.96, 19.93], [-1.71, 4.93, 21.34], [-8.52, 1.01, 24.21], [-1.69, 3.01, 25.6], [-1.69, 4.94, 27.05], [-7.98, -0.9, 48.81], [-7.98, 2.04, 48.92], [-7.98, 2.05, 46.86], [-6.56, 0.56, 46.83], [-0.87, 3.53, 46.83], [-7.98, -0.91, 44.67], [-7.98, 2.05, 44.69], [-7.98, 2.05, 42.57], [-6.56, 0.57, 42.57], [-0.87, 3.53, 42.57], [-7.98, -0.91, 40.45], [-7.98, 2.05, 40.45], [-7.98, 2.05, 38.32], [-6.56, 0.57, 38.32], [-0.87, 3.53, 38.32], [-7.98, -0.91, 36.19], [-7.98, 2.05, 36.19], [-7.98, 2.05, 34.04], [-6.57, 0.56, 34.12], [-0.87, 3.53, 34.12], [-7.98, -0.91, 31.86], [-7.99, 2.05, 31.94], [-7.97, 2.04, 29.86], [-6.55, 0.56, 30.03], [-0.86, 3.51, 29.95], [-5.13, 2.05, 48.81], [-5.14, -0.91, 48.92], [-5.14, -0.91, 46.86], [-3.72, 3.52, 46.83], [-6.56, 3.53, 46.83], [-5.13, 2.05, 44.67], [-5.13, -0.91, 44.69], [-5.14, -0.91, 42.57], [-3.71, 3.53, 42.57], [-6.56, 3.53, 42.57], [-5.14, 2.05, 40.45], [-5.14, -0.91, 40.45], [-5.14, -0.91, 38.32], [-3.71, 3.53, 38.32], [-6.56, 3.53, 38.32], [-5.14, 2.05, 36.19], [-5.14, -0.91, 36.19], [-5.14, -0.91, 34.05], [-3.72, 3.51, 34.13], [-6.55, 3.51, 34.13], [-5.13, 2.05, 31.87], [-5.13, -0.92, 31.98], [-5.14, -0.91, 29.9], [-3.71, 3.53, 30.01], [-6.56, 3.53, 30.01], [-2.29, 5.01, 48.81], [-2.3, 2.04, 48.92], [-2.29, 2.05, 46.86], [-0.88, 0.56, 46.83], [-3.72, 0.57, 46.83], [-2.29, 5.0, 44.67], [-2.29, 2.05, 44.69], [-2.29, 2.05, 42.57], [-0.87, 0.57, 42.57], [-3.71, 0.57, 42.57], [-2.29, 5.0, 40.45], [-2.29, 2.05, 40.45], [-2.29, 2.05, 38.32], [-0.87, 0.57, 38.32], [-3.71, 0.57, 38.32], [-2.29, 5.0, 36.19], [-2.29, 2.05, 36.19], [-2.29, 2.05, 34.04], [-0.86, 0.58, 34.13], [-3.71, 0.56, 34.12], [-2.28, 5.0, 31.86], [-2.27, 2.05, 31.94], [-2.3, 2.04, 29.86], [-0.88, 0.56, 29.95], [-3.71, 0.57, 30.03]], "relaxed_positions_A": [[-5.12, 0.98, 7.08], [-6.83, -0.01, 8.49], [-6.83, 1.97, 9.89], [-5.12, 0.98, 12.8], [-6.82, 0.0, 14.21], [-6.82, 1.97, 15.61], [-5.12, 0.98, 18.52], [-6.82, 0.0, 19.93], [-6.82, 1.97, 21.34], [-5.12, 0.99, 24.28], [-6.86, -0.0, 25.64], [-6.84, 1.97, 27.08], [-1.71, 0.98, 7.08], [-3.42, -0.01, 8.49], [-3.41, 1.97, 9.89], [-1.71, 0.98, 12.8], [-3.41, 0.0, 14.21], [-3.41, 1.97, 15.61], [-1.71, 0.98, 18.52], [-3.41, 0.0, 19.93], [-3.41, 1.97, 21.34], [-1.71, 1.0, 24.24], [-3.38, -0.0, 25.64], [-3.39, 1.97, 27.08], [-3.41, 3.93, 7.08], [-5.12, 2.94, 8.49], [-5.12, -0.99, 9.89], [-3.41, 3.94, 12.8], [-5.12, 2.96, 14.21], [-5.12, -0.98, 15.61], [-3.41, 3.94, 18.52], [-5.12, 2.96, 19.93], [-5.12, -0.98, 21.34], [-3.43, 3.94, 24.26], [-5.12, 2.94, 25.67], [-5.12, -0.98, 27.07], [-6.83, -1.98, 7.08], [-0.0, 5.9, 8.49], [-0.0, 1.97, 9.89], [-6.82, -1.97, 12.8], [0.0, 0.0, 14.21], [-8.53, -0.98, 15.61], [-6.82, -1.97, 18.52], [0.0, 0.0, 19.93], [-8.53, -0.98, 21.34], [-6.81, -1.97, 24.26], [-0.02, 0.02, 25.65], [0.0, 1.98, 27.07], [-0.0, 3.93, 7.08], [-1.71, 2.94, 8.49], [-1.71, 4.92, 9.89], [0.0, 3.94, 12.8], [-1.71, 2.96, 14.21], [-1.71, 4.93, 15.61], [0.0, 3.94, 18.52], [-1.71, 2.96, 19.93], [-1.71, 4.93, 21.34], [-8.53, 0.99, 24.24], [-1.69, 2.98, 25.65], [-1.71, 4.93, 27.07], [-7.97, -0.9, 48.84], [-7.98, 2.04, 48.95], [-7.98, 2.04, 46.88], [-6.56, 0.56, 46.85], [-0.87, 3.52, 46.86], [-7.98, -0.91, 44.69], [-7.98, 2.04, 44.71], [-7.98, 2.05, 42.59], [-6.56, 0.57, 42.59], [-0.87, 3.52, 42.59], [-7.98, -0.91, 40.47], [-7.98, 2.05, 40.47], [-7.98, 2.05, 38.34], [-6.56, 0.57, 38.34], [-0.87, 3.52, 38.34], [-7.98, -0.91, 36.21], [-7.98, 2.05, 36.21], [-7.98, 2.05, 34.1], [-6.56, 0.57, 34.09], [-0.87, 3.52, 34.1], [-7.98, -0.91, 31.93], [-8.0, 2.05, 31.95], [-7.97, 2.05, 29.92], [-6.55, 0.57, 29.99], [-0.86, 3.52, 29.9], [-5.13, 2.05, 48.84], [-5.14, -0.92, 48.95], [-5.14, -0.91, 46.88], [-3.72, 3.52, 46.85], [-6.56, 3.52, 46.86], [-5.13, 2.05, 44.69], [-5.13, -0.91, 44.71], [-5.13, -0.91, 42.59], [-3.71, 3.52, 42.59], [-6.56, 3.52, 42.59], [-5.13, 2.05, 40.47], [-5.13, -0.91, 40.47], [-5.13, -0.91, 38.34], [-3.71, 3.52, 38.34], [-6.56, 3.52, 38.34], [-5.13, 2.05, 36.21], [-5.13, -0.91, 36.21], [-5.13, -0.91, 34.1], [-3.71, 3.52, 34.11], [-6.56, 3.52, 34.11], [-5.13, 2.05, 31.94], [-5.14, -0.93, 31.98], [-5.13, -0.91, 29.93], [-3.71, 3.53, 29.96], [-6.56, 3.53, 29.96], [-2.29, 5.01, 48.84], [-2.3, 2.04, 48.95], [-2.29, 2.04, 46.88], [-0.88, 0.56, 46.85], [-3.72, 0.57, 46.86], [-2.29, 5.0, 44.69], [-2.29, 2.04, 44.71], [-2.29, 2.05, 42.59], [-0.87, 0.57, 42.59], [-3.71, 0.57, 42.59], [-2.29, 5.0, 40.47], [-2.29, 2.05, 40.47], [-2.29, 2.05, 38.34], [-0.87, 0.57, 38.34], [-3.71, 0.57, 38.34], [-2.29, 5.0, 36.21], [-2.29, 2.05, 36.21], [-2.29, 2.05, 34.1], [-0.87, 0.57, 34.11], [-3.71, 0.57, 34.09], [-2.29, 5.0, 31.93], [-2.27, 2.05, 31.95], [-2.3, 2.05, 29.92], [-0.88, 0.56, 29.9], [-3.71, 0.57, 29.99]], "largest_force_eV_per_A": 0.009}, "notes_on_the_results": {"warnings": ["In the slab of BaZrO₃, the elements' potentials have shifted from the bulk's by amounts that differ by 0.35 eV, and their mean places its edges.", "The joined cell has next to no gap in r²SCAN, so the offsets depend on how the states there are filled."]}, "run_times": ["structure search with the learned potential PET-MAD and D3 (135 atoms): 264 s on 16 vCPUs (AMD EPYC).", "r²SCAN+rVV10 potentials and edges of a bulk crystal in our DFT code, 2 runs (3 to 5 atoms): 5 to 9 s each on 16 vCPUs (AMD EPYC, Intel Xeon).", "HSE06 band edges of a bulk crystal in our DFT code, 2 runs (3 to 5 atoms): 5 to 12 s each on 16 vCPUs (AMD EPYC, Intel Xeon).", "r²SCAN+rVV10 relaxation of a slab in our DFT code, 5 runs (60 to 135 atoms): 19 to 1,105 s each on 16 vCPUs (AMD EPYC, Intel Xeon).", "r²SCAN+rVV10 single point of a slab in our DFT code, 5 runs (60 to 135 atoms): 31 to 363 s each on 16 vCPUs (AMD EPYC, Intel Xeon)."]}